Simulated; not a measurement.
{"property": "energy of slip along a plane", "host": "CoAl", "host_structure": "B2", "slip": "slip by [0 0 1] on (1 0 0)", "series": ["The slip by [0 0 1] on (1 0 0) in B2 crystals", "Slip in B2 CoAl"], "definition": "It's the generalised stacking-fault energy: the excess over the perfect crystal, for each unit of area, as the crystal above a plane slips on that below. Its highest value is the unstable fault energy, and isn't a dislocation's Peierls barrier. On the straight path the atoms and the cell relax only along the normal. Its second half mirrors its first. No atom relaxes along the vector, and the plane keeps its smallest cell, so a lower route may exist.", "method": "r²SCAN, with plane waves and PAW, in a leaning periodic cell of 16 atoms with no vacuum, and one slip plane in its 23 Å. The learned potential PET-MAD mapped 121 shifts, up to 1.0 Å to either side of the straight path. It found no route over 4% lower, and r²SCAN's top fell by under 2% when it was shaken and freed sideways. The plane waves faded out smoothly about a cutoff of 510 eV, with Gaussian smearing of 0.2 eV, and energies are taken to zero width. It was relaxed on 12×12×1 k-points, and its energy is on 20×20×2 (generalised). r²SCAN gives the perfect crystal a moment of up to 0.16 μB an atom, though it isn't a magnet, so every run was without spin. PBEsol, RPBE and LDA repeated the highest points as single points on r²SCAN's structures, at 390, 390 and 390 eV. The structures were scaled by 1.000 for PBEsol, 1.018 for RPBE and 0.989 for LDA, which brings the pure host to that functional's own volume. There is no spin–orbit coupling, and no vibration or temperature. Neighbours are listed out to 2.98 Å, or to 1.22 times the nearest one's distance if that is more.", "known_errors": "The energy of slip hasn't been checked against measurements. Cells half as long again moved six curves' tops by 0.3% on average. A search on a wider grid, with about four times the points, found no lower unbroken path for any of 20 curves drawn at random.", "geometry_r2SCAN": {"vector_in_the_printed_cells_ang": [0.0, -2.823, 0.0], "its_length_ang": 2.823, "gap_between_the_atomic_planes_ang": 1.412}, "straight_path": {"highest_energy_mJ_per_m2": {"r2SCAN": 2517, "PBEsol": 2276, "RPBE": 1996, "LDA": 2337}, "agreement": "The methods agree on the sign. They span 521, or 23% of their mean size.", "its_share_of_the_vector": 0.5, "steepest_slope_r2SCAN_GPa": 30.27, "curve_r2SCAN": {"share_of_the_vector": [0.1, 0.2, 0.3, 0.4, 0.5], "energy_mJ_per_m2": [364, 1167, 1928, 2378, 2517], "restoring_stress_GPa": [23.56, 29.82, 22.1, 10.36, 0.0], "expansion_along_the_normal_ang": [0.04, 0.15, 0.33, 0.5, 0.56], "shortest_distance_across_the_plane_ang": ["Co–Al 2.33", "Co–Al 2.30", "Co–Al 2.33", "Co–Al 2.37", "Co–Al 2.39"]}, "at_the_highest_point_r2SCAN": {"on_the_coarser_mesh_mJ_per_m2": 2525, "nearest_inequivalent_atoms": [{"element": "Co", "height_ang": -3.76, "neighbours_ang": "4 Al at 2.429, 4 Al at 2.486, 1 Co at 2.799, 1 Co at 2.817, 4 Co at 2.823", "bader_charge_e": -1.99}, {"element": "Al", "height_ang": -2.28, "neighbours_ang": "4 Co at 2.392, 4 Co at 2.486, 4 Al at 2.823, 1 Al at 2.864", "bader_charge_e": 2.07}, {"element": "Co", "height_ang": -0.96, "neighbours_ang": "6 Al at 2.392, 1 Co at 2.799, 4 Co at 2.823", "bader_charge_e": -1.84}, {"element": "Al", "height_ang": 0.96, "neighbours_ang": "2 Co at 2.391, 4 Co at 2.470, 4 Al at 2.823, 1 Al at 2.870", "bader_charge_e": 1.79}, {"element": "Co", "height_ang": 2.42, "neighbours_ang": "4 Al at 2.448, 4 Al at 2.470, 4 Co at 2.823, 1 Co at 2.862", "bader_charge_e": -2.2}, {"element": "Al", "height_ang": 3.83, "neighbours_ang": "4 Co at 2.448, 4 Co at 2.465, 4 Al at 2.823, 1 Al at 2.848, 1 Al at 2.870", "bader_charge_e": 2.08}], "cell_ang": [[2.823, 0.0, 0.0], [0.0, 2.823, 0.0], [0.0, -1.412, 23.146]], "atoms_ang": ["Al 1.412 1.412 0.605", "Co 0.000 0.000 2.014", "Al 1.412 1.412 3.431", "Co 0.000 0.000 4.833", "Al 1.412 1.412 6.267", "Co 0.000 0.000 7.650", "Al 1.412 1.412 9.131", "Co 0.000 0.000 10.449", "Al 1.412 0.000 12.379", "Co 0.000 1.412 13.833", "Al 1.412 0.000 15.249", "Co 0.000 1.412 16.695", "Al 1.412 0.000 18.097", "Co 0.000 1.412 19.520", "Al 1.412 0.000 20.926", "Co 0.000 1.412 22.341"]}}, "perfect_crystal_r2SCAN": {"space_group": "Pm-3m (221)", "unstrained_cell_to_which_the_indices_refer": {"a_ang": 2.823, "b_ang": 2.823, "c_ang": 2.823, "alpha": 90.0, "beta": 90.0, "gamma": 90.0}, "bulk_modulus_at_fixed_shape_and_sites_GPa": 198, "atoms": [{"element": "Al", "neighbours_ang": "8 Co at 2.445, 6 Al at 2.823", "bader_charge_e": 2.12}, {"element": "Co", "neighbours_ang": "8 Al at 2.445, 6 Co at 2.823", "bader_charge_e": -2.12}]}, "run_times": ["r²SCAN relaxation of the perfect crystal, in the DFT code (2 atoms): 21 s on 8 vCPUs (AMD EPYC).", "a search of paths of slip on the learned potential PET-MAD (10 atoms): 22 s on 16 vCPUs (AMD EPYC).", "r²SCAN single points of the perfect crystal, in the DFT code (16 atoms): 47 s on 8 vCPUs (AMD EPYC).", "r²SCAN relaxations and single points along a slip, in the DFT code, 2 runs (16 atoms): 71 to 216 s each on 16 vCPUs (AMD EPYC).", "PBEsol search for the perfect crystal's volume, in the DFT code (2 atoms): 4 s on 8 vCPUs (AMD EPYC).", "PBEsol single points on r²SCAN's structures, in the DFT code (16 atoms): 8 s on 16 vCPUs (AMD EPYC).", "RPBE search for the perfect crystal's volume, in the DFT code (2 atoms): 7 s on 8 vCPUs (AMD EPYC).", "RPBE single points on r²SCAN's structures, in the DFT code (16 atoms): 14 s on 16 vCPUs (AMD EPYC).", "LDA search for the perfect crystal's volume, in the DFT code (2 atoms): 5 s on 8 vCPUs (AMD EPYC).", "LDA single points on r²SCAN's structures, in the DFT code (16 atoms): 8 s on 16 vCPUs (AMD EPYC)."]}